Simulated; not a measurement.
{"series": "Ordered monolayers: R = octyl; bare Nb(110); 4.34 molecules per nm²", "what_changes": "the head", "about": "These values are gathered from the members' own records, and the series may have further members that aren't given here. A pair of members is compared in the methods that have both. The methods disagree on it if two put it in opposite orders, each by more than any stated margin, and it's otherwise too close to tell if one is within that margin. Signs are counted likewise. A percentage is null where the mean size is within the margin. Agreement between methods doesn't show that they're right.", "quantities": [{"quantity": "the energy of the equation, per molecule, in eV", "methods_and_checks": ["Plane-wave PAW DFT in VASP 6.6.1, at 0 K with no vibrations. rev-vdW-DF2 relaxed the structures, and r²SCAN+rVV10, optB88-vdW and BEEF-vdW are single points on those. These calculations missed our marks against measured monolayers, as their changes of work function are off by 69 to 87%, mostly too negative, and their energies are unchecked. A second, harder search of 55 random layers found a packing over 0.1 eV lower for 3 of them, by up to 0.3 eV (16%). It moved their changes of work function, which depend strongly on the packing, by about 0.14 eV (12%) on average, and by up to 1.6 eV."], "members": [{"member": "R–COOH → RCOO* + ½ H₂", "note": "A carboxylate has bent over, and binds through its carbon too, with two single C–O bonds. Its dipole is unlike the upright form's.", "rev-vdW-DF2": -3.75, "r²SCAN+rVV10": -4.04, "optB88-vdW": -4.04, "BEEF-vdW": -3.12}, {"member": "R–NH₂ → RNH₂*", "rev-vdW-DF2": -1.51, "r²SCAN+rVV10": -1.56, "optB88-vdW": -1.77, "BEEF-vdW": -1.24}, {"member": "R–PO(OH)₂ → RPO₃H* + ½ H₂", "rev-vdW-DF2": -3.67, "r²SCAN+rVV10": -3.93, "optB88-vdW": -4.04, "BEEF-vdW": -3.13}, {"member": "R–SH → RS* + ½ H₂", "rev-vdW-DF2": -3.35, "r²SCAN+rVV10": -3.59, "optB88-vdW": -3.54, "BEEF-vdW": -2.97}], "agreement": {"margin": 0.1, "all methods": {"on_each_member's_sign": {"agree": 4, "disagree": 0}, "on_each_pair's_order": {"agree": 5, "disagree": 0, "too_close_to_tell": 1}}, "r²SCAN+rVV10 against rev-vdW-DF2": {"on_each_member's_sign": {"agree": 4, "disagree": 0}, "on_each_pair's_order": {"agree": 5, "disagree": 0, "too_close_to_tell": 1}, "mean_difference": -0.21, "mean_absolute_difference_as_percent_of_the_mean_size": 6.8, "mean_absolute_difference_in_changes_between_members_as_percent_of_their_mean_size": 10.5}, "optB88-vdW against rev-vdW-DF2": {"on_each_member's_sign": {"agree": 4, "disagree": 0}, "on_each_pair's_order": {"agree": 5, "disagree": 0, "too_close_to_tell": 1}, "mean_difference": -0.278, "mean_absolute_difference_as_percent_of_the_mean_size": 9.0, "mean_absolute_difference_in_changes_between_members_as_percent_of_their_mean_size": 8.1}, "BEEF-vdW against rev-vdW-DF2": {"on_each_member's_sign": {"agree": 4, "disagree": 0}, "on_each_pair's_order": {"agree": 5, "disagree": 0, "too_close_to_tell": 1}, "mean_difference": 0.455, "mean_absolute_difference_as_percent_of_the_mean_size": 14.8, "mean_absolute_difference_in_changes_between_members_as_percent_of_their_mean_size": 17.6}}}, {"quantity": "the change of work function, in eV", "methods_and_checks": ["Plane-wave PAW DFT in VASP 6.6.1, at 0 K with no vibrations. rev-vdW-DF2 relaxed the structures, and r²SCAN+rVV10, optB88-vdW and BEEF-vdW are single points on those. These calculations missed our marks against measured monolayers, as their changes of work function are off by 69 to 87%, mostly too negative, and their energies are unchecked. A second, harder search of 55 random layers found a packing over 0.1 eV lower for 3 of them, by up to 0.3 eV (16%). It moved their changes of work function, which depend strongly on the packing, by about 0.14 eV (12%) on average, and by up to 1.6 eV."], "members": [{"member": "R–COOH → RCOO* + ½ H₂", "note": "A carboxylate has bent over, and binds through its carbon too, with two single C–O bonds. Its dipole is unlike the upright form's.", "rev-vdW-DF2": -1.23, "r²SCAN+rVV10": -1.37, "optB88-vdW": -1.16, "BEEF-vdW": -1.09}, {"member": "R–NH₂ → RNH₂*", "rev-vdW-DF2": -2.58, "r²SCAN+rVV10": -2.78, "optB88-vdW": -2.58, "BEEF-vdW": -2.54}, {"member": "R–PO(OH)₂ → RPO₃H* + ½ H₂", "rev-vdW-DF2": -2.32, "r²SCAN+rVV10": -2.51, "optB88-vdW": -2.3, "BEEF-vdW": -2.23}, {"member": "R–SH → RS* + ½ H₂", "rev-vdW-DF2": -2.13, "r²SCAN+rVV10": -2.27, "optB88-vdW": -2.1, "BEEF-vdW": -2.02}], "agreement": {"margin": 0.3, "all methods": {"on_each_member's_sign": {"agree": 4, "disagree": 0}, "on_each_pair's_order": {"agree": 4, "disagree": 0, "too_close_to_tell": 2}}, "r²SCAN+rVV10 against rev-vdW-DF2": {"on_each_member's_sign": {"agree": 4, "disagree": 0}, "on_each_pair's_order": {"agree": 4, "disagree": 0, "too_close_to_tell": 2}, "mean_difference": -0.167, "mean_absolute_difference_as_percent_of_the_mean_size": 8.1, "mean_absolute_difference_in_changes_between_members_as_percent_of_their_mean_size": 5.4}, "optB88-vdW against rev-vdW-DF2": {"on_each_member's_sign": {"agree": 4, "disagree": 0}, "on_each_pair's_order": {"agree": 4, "disagree": 0, "too_close_to_tell": 2}, "mean_difference": 0.03, "mean_absolute_difference_as_percent_of_the_mean_size": 1.5, "mean_absolute_difference_in_changes_between_members_as_percent_of_their_mean_size": 5.2}, "BEEF-vdW against rev-vdW-DF2": {"on_each_member's_sign": {"agree": 4, "disagree": 0}, "on_each_pair's_order": {"agree": 4, "disagree": 0, "too_close_to_tell": 2}, "mean_difference": 0.095, "mean_absolute_difference_as_percent_of_the_mean_size": 4.6, "mean_absolute_difference_in_changes_between_members_as_percent_of_their_mean_size": 7.5}}}]}